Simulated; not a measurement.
{"property": "local vibrational modes of a defect", "host": "bixbyite Y₂O₃", "formula": "Y2O3", "defect": "Al on a site of Y paired with N on a site of O", "symbol": "Al_Y–N_O", "charge": "+2", "space_group_of_the_host": "Ia-3", "series": ["Local modes of N on a site of O paired with another defect, in bixbyite Y₂O₃", "Local modes of Al_Y–N_O in bixbyite Y₂O₃, by charge", "Local modes of Al_Y–N_O(+2) across hosts"], "method": "Every value is calculated by DFT, and not measured, in the plane-wave PAW program VASP 6.6.1, and is in the meta-GGA r²SCAN unless it's under another method's name. The cell has 80 sites, on the lattice of r²SCAN in our DFT code, with one mean-value k-point, a cutoff of 500 eV and the PAW files Al, N_GW_new, O_GW_new and Y_sv. Its charge has a uniform background, and its forces no correction for that. Each run began with a rough one in PBEsol, from neutral atoms, whose mismatch in charge can set off a BRMIX warning there. The form and spin that it starts from were the lowest at this charge in HSE06, in a search of many sites, shapes and spins in our DFT code, on an earlier build, in which this charge is stable for some Fermi levels. That leaves out states whose carrier spreads into the host's bands. Such a search misses a lower form in about 4% of cases. r²SCAN relaxed that start, and moved each light atom (N#2 and Al#1) by ±0.02 Å along three axes. The other force constants began as the perfect supercell's in r²SCAN, with guessed springs for new bonds. Those that a local mode needs were then calculated, by further moves along it, until at least 95% of it lay along calculated moves. That analysis is by our own code. To compare methods, the screened hybrid HSE06 and the GGAs PBEsol and RPBE were each set to relax the defect in that cell, and to move it there along the highest of those modes, up to three (only the highest of a degenerate set), allowing for a small change in their shape. All keep that one lattice. Each method's own would change its values. There is no dispersion term, spin–orbit coupling, temperature or zero-point expansion of the lattice.", "lab_check": "For modes of heavier atoms, r²SCAN passed a check against 45 measured lines in semiconductors, with none in an oxide. It found no mode for one. Its harmonic values of the rest were 2.0% off on average and 9% at worst, and its changes between defects in one host were 8% off, with the right sign in 269 of the 270 that were over 3%. HSE06 was about 2% off, and PBEsol and RPBE 3 to 4% too low. Over both H and heavier atoms, 45 isotope shifts were 4.6% off. Most of the measured lines were read in abstracts, reviews and tables, and no mode in a gap of the host's bands was among them.", "known_error": "In 95 defects in oxides, nitrides and other crystals with wide gaps, a cell of about twice this size changed local modes by 0.5% on average and 2.6% at most, but for one that relaxed otherwise. A 2×2×2 k-mesh changed those of about 120 defects by 0.2% on average and 3% at most. Harder PAW files at 950 eV changed 115 defects' modes by 0.5% on average and 7% at most. Moving every atom changed three defects' by at most 0.2%. A mode near a band's edge can count as local in one cell and not in another, and one can be missed if it's weakly localised, above all in a gap, or if it lies mostly on a displaced neighbour. Under 1,000 cm⁻¹ HSE06's values, which come from its forces, are now and then rough. ", "definitions": "A local mode here lies outside the perfect crystal's phonon bands (over 1% above their top, or in a gap and 2.5% clear of them), and has at least 30% of its kinetic energy on the light atoms and their neighbours. The defect's other atoms may have modes of their own, which are given apart, and only where they were calculated and lie over 2% above the bands. The point group is that of the atoms within about 3 Å of the defect, to 0.05 Å. Modes that it makes degenerate are given as one, at their mean, since the cell's shape and its k-points can split them, and can lower the point group too. Wavenumbers are harmonic unless they're called anharmonic, and are for each element's commonest isotope. Whether a mode shows in infrared absorption or Raman scattering isn't calculated. A light atom's force constants and own wavenumbers are with every other atom held, along its three principal axes, and aren't lines of a spectrum. Its quartiles are those of the wavenumbers among which its kinetic energy along that axis is shared once all atoms move. Inside the host's bands these are rough, since they rest mostly on the perfect crystal's force constants, and are no sharp lines. A small v is a vacancy.", "structure_in_r²SCAN": {"shape": "One Al lies 0.60 Å from a 6-fold site of Y, with 3 O at 1.78 to 1.81 Å and 1 N at 1.91 Å. One N lies between the sites, with 1 O at 1.41 Å, 1 Al at 1.91 Å and 1 Y at 2.40 Å. A 4-fold site of O is empty, 2.82 Å from the Al and 1.38 Å from the N. Those two atoms are 1.91 Å apart.", "point_group": "C1", "atoms_Å": {"Al#1": "0.000 0.000 0.000", "N#2": "-1.205 -1.384 -0.546", "O#3": "-1.651 -1.803 0.727", "O#4": "1.037 0.728 -1.257", "O#5": "-0.997 0.995 1.135", "O#6": "1.103 -1.122 0.899", "Y#7": "-2.923 -3.053 -0.683"}, "largest_force_left_eV/Å": 0.007}, "electrons_in_r²SCAN": {"net_spin_μB": 1, "moments_in_the_atoms'_spheres_μB": {"N#2": 0.57, "O#3": 0.15}, "least_gap_within_one_spin_at_the_k_point_eV": 2.44, "energies_of_other_net_spins_above_it_unrelaxed_eV": {"3 μB": 3.98}}, "top_of_the_host's_phonon_bands_in_r²SCAN": "619 cm⁻¹, from the force constants of a perfect cell of 160 sites. Those lack the long-range field of the longest longitudinal optical waves, which may lie higher, or in a gap. Without that field a gap among the optical bands can also close, and a mode in it then isn't listed.", "local_modes": [{"r²SCAN_wavenumber_cm⁻¹": 950, "degeneracy": 1, "lies": "54% above the host's phonon bands", "motion": "It mainly stretches O#3–N#2.", "shares_of_its_kinetic_energy": {"N#2": 0.52, "O#3": 0.47}, "moves_for_a_longest_of_1": {"Al#1": "-0.02 -0.03 -0.06", "N#2": "0.40 0.39 -0.83", "O#3": "-0.25 -0.26 0.82"}, "changes_of_bonds_with_those_moves": {"N#2–O#3": 1.88, "Al#1–N#2": -0.35, "N#2–Y#7": 0.52}, "direction_of_N#2's_move": "21° from a ⟨111⟩ direction", "isotopes_in_r²SCAN": [{"change": "¹⁵N in place of ¹⁴N at N#2", "wavenumber_cm⁻¹": 934, "shift_cm⁻¹": -16.4}, {"change": "¹⁸O in place of ¹⁶O at O#3", "wavenumber_cm⁻¹": 925, "shift_cm⁻¹": -25.2}], "by_method_cm⁻¹": {"r²SCAN": 950, "HSE06": 1035, "PBEsol": 975, "RPBE": 925}, "methods'_range_as_%_of_their_mean": 11.3}, {"r²SCAN_wavenumber_cm⁻¹": 725, "degeneracy": 1, "lies": "17% above the host's phonon bands", "motion": "It's shared by Al#1 and N#2.", "shares_of_its_kinetic_energy": {"Al#1": 0.36, "O#4": 0.31, "N#2": 0.23}, "moves_for_a_longest_of_1": {"Al#1": "-0.58 -0.47 0.36", "N#2": "0.57 0.60 0.39", "O#3": "-0.04 -0.04 -0.17", "O#4": "0.60 0.46 -0.65", "O#5": "0.15 -0.08 -0.16", "O#6": "-0.01 0.08 -0.07"}, "changes_of_bonds_with_those_moves": {"N#2–O#3": -0.12, "Al#1–N#2": -1.52, "N#2–Y#7": 0.86, "Al#1–O#4": 1.78, "Al#1–O#5": -0.51, "Al#1–O#6": -0.2}, "direction_of_Al#1's_move": "11° from a ⟨111⟩ direction", "isotopes_in_r²SCAN": [{"change": "¹⁵N in place of ¹⁴N at N#2", "wavenumber_cm⁻¹": 720, "shift_cm⁻¹": -4.3}, {"change": "¹⁸O in place of ¹⁶O at O#4", "wavenumber_cm⁻¹": 715, "shift_cm⁻¹": -9.6}], "by_method_cm⁻¹": {"r²SCAN": 725, "HSE06": 720, "PBEsol": 700, "RPBE": 706}, "methods'_range_as_%_of_their_mean": 3.4}, {"r²SCAN_wavenumber_cm⁻¹": 688, "degeneracy": 1, "lies": "11% above the host's phonon bands", "motion": "It's shared by Al#1 and N#2.", "shares_of_its_kinetic_energy": {"N#2": 0.33, "Al#1": 0.24, "O#4": 0.15, "O#6": 0.11, "O#5": 0.06}, "moves_for_a_longest_of_1": {"Al#1": "-0.20 0.43 0.40", "N#2": "-0.62 -0.63 -0.47", "O#3": "0.04 0.01 0.20", "O#4": "0.35 0.22 -0.47", "O#5": "0.16 -0.27 -0.23", "O#6": "0.35 -0.31 0.28"}, "changes_of_bonds_with_those_moves": {"N#2–O#3": 0.21, "Al#1–N#2": 1.28, "N#2–Y#7": -0.93, "Al#1–O#4": 0.84, "Al#1–O#5": -0.98, "Al#1–O#6": 0.73}, "direction_of_N#2's_move": "7° from a ⟨111⟩ direction", "isotopes_in_r²SCAN": [{"change": "¹⁵N in place of ¹⁴N at N#2", "wavenumber_cm⁻¹": 680, "shift_cm⁻¹": -7.7}], "by_method_cm⁻¹": {"r²SCAN": 688, "HSE06": 685, "PBEsol": 660, "RPBE": 670}, "methods'_range_as_%_of_their_mean": 4.1}, {"r²SCAN_wavenumber_cm⁻¹": 657, "degeneracy": 1, "lies": "6% above the host's phonon bands", "shares_of_its_kinetic_energy": {"O#6": 0.47, "Al#1": 0.2, "N#2": 0.08}, "moves_for_a_longest_of_1": {"Al#1": "-0.30 0.13 -0.38", "N#2": "0.22 0.28 0.24", "O#3": "0.00 -0.03 -0.11", "O#4": "-0.04 -0.05 0.13", "O#5": "0.00 0.06 0.10", "O#6": "0.65 -0.48 0.59"}, "changes_of_bonds_with_those_moves": {"N#2–O#3": -0.16, "Al#1–N#2": -0.61, "N#2–Y#7": 0.37, "Al#1–O#4": -0.28, "Al#1–O#6": 1.44}, "direction_of_Al#1's_move": "17° from a ⟨110⟩ direction", "isotopes_in_r²SCAN": [{"change": "¹⁵N in place of ¹⁴N at N#2", "wavenumber_cm⁻¹": 655, "shift_cm⁻¹": -2.0}, {"change": "¹⁸O in place of ¹⁶O at O#6", "wavenumber_cm⁻¹": 635, "shift_cm⁻¹": -21.8}]}, {"r²SCAN_wavenumber_cm⁻¹": 642, "degeneracy": 1, "lies": "4% above the host's phonon bands, but so near them that the longest longitudinal optical waves, which the cell lacks, may reach it", "shares_of_its_kinetic_energy": {"O#5": 0.44, "O#4": 0.17, "Al#1": 0.08, "N#2": 0.08, "O#6": 0.04}, "moves_for_a_longest_of_1": {"Al#1": "0.16 -0.27 -0.10", "N#2": "-0.30 -0.30 -0.15", "O#3": "-0.02 -0.01 0.06", "O#4": "0.34 0.34 -0.39", "O#5": "-0.42 0.69 0.60", "O#6": "0.17 -0.12 0.19"}, "changes_of_bonds_with_those_moves": {"Al#1–N#2": 0.32, "N#2–Y#7": -0.47, "Al#1–O#4": 0.56, "Al#1–O#5": 1.28}, "isotopes_in_r²SCAN": [{"change": "¹⁵N in place of ¹⁴N at N#2", "wavenumber_cm⁻¹": 639, "shift_cm⁻¹": -2.4}, {"change": "¹⁸O in place of ¹⁶O at O#5", "wavenumber_cm⁻¹": 627, "shift_cm⁻¹": -14.7}]}], "light_atoms_in_r²SCAN": [{"atom": "N#2", "neighbours_Å": {"O#3": 1.413, "Al#1": 1.915, "Y#7": 2.399}, "principal_axes": [{"axis": "-0.53 -0.55 0.64", "force_constant_eV/Å²": 26.4, "own_wavenumber_cm⁻¹": 716, "quartiles_cm⁻¹": [230, 720, 950]}, {"axis": "0.45 0.46 0.76", "force_constant_eV/Å²": 18.5, "own_wavenumber_cm⁻¹": 600, "quartiles_cm⁻¹": [320, 690, 690]}, {"axis": "0.71 -0.70 0.00", "force_constant_eV/Å²": 4.47, "own_wavenumber_cm⁻¹": 295, "quartiles_cm⁻¹": [230, 260, 360]}]}, {"atom": "Al#1", "neighbours_Å": {"O#4": 1.785, "O#5": 1.809, "O#6": 1.812, "N#2": 1.915}, "principal_axes": [{"axis": "0.71 0.39 -0.59", "force_constant_eV/Å²": 27.4, "own_wavenumber_cm⁻¹": 525, "quartiles_cm⁻¹": [300, 440, 720]}, {"axis": "-0.10 0.88 0.47", "force_constant_eV/Å²": 22.6, "own_wavenumber_cm⁻¹": 478, "quartiles_cm⁻¹": [280, 410, 640]}, {"axis": "-0.70 0.28 -0.66", "force_constant_eV/Å²": 17.2, "own_wavenumber_cm⁻¹": 416, "quartiles_cm⁻¹": [210, 310, 530]}]}], "bonds_by_method_Å": {"N#2–O#3": {"r²SCAN": 1.413, "HSE06": 1.389, "PBEsol": 1.399, "RPBE": 1.422}, "mean from Al#1 to O#4, O#5 and O#6": {"r²SCAN": 1.802, "HSE06": 1.804, "PBEsol": 1.821, "RPBE": 1.818}}, "host_crystal": {"primitive_cell_Å": ["5.3045 5.3045 5.3045", "5.3045 -5.3045 -5.3045", "-5.3045 5.3045 -5.3045"], "supercell_matrices": {"80 sites": [[1, 0, 1], [0, 1, 1], [-1, -1, 0]]}}, "run_times": ["r²SCAN relaxation, force constants and local modes, in VASP, in the small cell (80 atoms): 4,154 s on 32 vCPUs (AMD EPYC).", "HSE06 relaxation and displacements, in VASP, in the small cell (80 atoms): 6,867 s on 32 vCPUs (Intel Xeon).", "PBEsol relaxation and displacements, in VASP, in the small cell (80 atoms): 1,410 s on 16 vCPUs (AMD EPYC).", "RPBE relaxation and displacements, in VASP, in the small cell (80 atoms): 1,465 s on 16 vCPUs (AMD EPYC).", "r²SCAN single point at another spin, in VASP, in the small cell (80 atoms): 307 s on 16 vCPUs (Intel Xeon)."]}